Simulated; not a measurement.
{"material": "I4/mmm SrGa₄(101) on R3m MoS₂(0001)", "family": "metals on semiconductors and insulators", "design": {"substrate": "MoS2 R3m", "film": "SrGa4", "fit": 1}, "method": "One abrupt interface between two stoichiometric slabs in vacuum, at 0 K, with the film strained to the substrate. Indices are on the axes of each space group's standard setting. Each crystal was relaxed beforehand in r²SCAN+rVV10 in VASP. The learned potential PET-MAD ranked its faces and endings, and with D3 chose the arrangement, and but for magnetic metals and some other magnets set the film's thinning and inner displacements and each slab's far face, which DFT holds as they are. r²SCAN+rVV10 in our DFT code (PAW, 480 eV, dipole correction) relaxed up to 6 Å on each side of the interface, and the same atoms of each slab alone, for up to three pairs of endings. The values are those of the pair with the highest work of separation less the cost of its two cuts, which is the potential's less what the bare slabs gain in DFT. Band edges are those of the unstrained bulk crystals in HSE06, plus any spin–orbit shift from r²SCAN in VASP, lined up by the atoms' potentials in each slab's middle, and followed to the interface along any field there.", "check_against_measurements": {"summary": "The barriers were compared with published measurements on 249 pairs, whatever face was measured and with a pair's two barriers related by its measured gap, and were 0.45 eV off for electrons and 0.53 for holes (root mean square), with the largest misses on wide gaps. Their differences between two substrates under one metal beat predicting none, though for electrons only narrowly without the gaps of over 5 eV, but those between two metals on one substrate didn't: they were 0.44 eV off against 0.38, though 70% of those measured at 0.2 eV or more had the right sign. The works were compared with those of 62 pairs, mostly from liquid drops on ceramics or glass and then raised by 28% (the median by which the solid metals' calculated surface energies exceed their liquids' measured surface tensions), and were 0.76 J/m² too high on average, most of all on nitrides, SiC and diamond, and their differences were worse than predicting none (1.04 against 0.54 J/m²). The dipole is unchecked. Where two metals' barriers were calculated to differ by 0.65 eV or more, the measured difference was typically a third of that, so a ranking of metals is the calculation's, and may not hold in real contacts. The 25 electron barriers that were calculated at 0.6 eV or less, with 1.5 eV or more for holes, were 0.5 eV too low on average. About a fifth of the library was added after this comparison: most of its magnets, ordered alloys and semimetals, every crystal of over 24 atoms, and those with Pr, Nd or a noble gas. Eleven electron barriers with those metals, seven of them Cr's, were then 0.77 eV off, or 0.43 without Cr on BN, which was 2.2 eV too low. Three more were stopped unfinished.", "properties": {"electron barrier": {"bar": "missed, with an error in a change of substrate of 0.63 eV, against a bar of 0.40 and 1.31 for predicting no change", "least_change_taken_as_resolved": "0.65 eV"}, "hole barrier": {"bar": "missed, with an error in a change of substrate of 0.80 eV, against a bar of 0.40 and 1.71 for predicting no change", "least_change_taken_as_resolved": "0.8 eV"}}, "failed": {"a barrier's change between two metals on one substrate": "an error of 0.44 eV, against a bar of 0.40 and 0.38 for predicting no change", "work of separation": "an error in a change of 1.04 J/m², against a bar of 0.45 and 0.54 for predicting no change"}}, "known_limit": "Against measurements of liquid metals on crystals with a gap, this method's works of separation did worse than predicting no change. They are those of ideal, clean faces, and can be many times the measured ones, above all on diamond, SiC and nitrides. Our DFT code often warns that a k-mesh, which is shifted off Γ, lacks the crystal's symmetry. For 107 bulk crystals with that warning, the HSE06 gaps were within 0.1 eV of VASP's. Its effect on the slabs is untested.", "warnings": ["Nothing tests how far the two crystals would react in time, or whether this interface could be grown. Other faces, endings or oxygen contents can give very different values."], "substrate": {"formula": "MoS2", "space_group": "R3m", "lattice_lengths_A": [3.178, 3.178, 18.608], "face": "(0001)", "cells_in_the_ending": 1, "outer_planes_before_relaxing": "S, Mo at 1.6 Å", "on_the_relaxed_bare_face": "each element's outermost atom lies at a depth of 0.0 Å for S and 1.6 Å for Mo", "hse06_gap_eV": 1.41, "r2scan_rvv10_gap_without_spin_orbit_coupling_eV": 1.02, "spin_orbit_coupling_included": true, "bare_ionisation_energy_eV": 5.74, "bare_electron_affinity_eV": 4.33}, "film": {"formula": "SrGa4", "space_group": "I4/mmm", "lattice_lengths_A": [4.405, 4.405, 10.643], "face": "(101)", "cells_in_the_ending": 1, "outer_planes_before_relaxing": "Sr, Ga at 1.0 Å, Ga at 1.6 Å, Ga at 2.5 Å", "on_the_relaxed_bare_face": "each element's outermost atom lies at a depth of 0.0 Å for Sr and 0.6 Å for Ga", "note": "The lattice lengths are the unstrained crystal's, and the bare levels the strained film's.", "bare_work_function_eV": 2.42}, "fit": "3 cells of SrGa₄(101) on 8 of MoS₂(0001), with [1-3-1] along [41-50], in 70.0 Å² and 141 atoms; the film is strained by −3.8% and −4.4% in the plane and +4.3% along its normal", "values": {"electron_barrier_eV": 0.36, "hole_barrier_eV": 1.05, "work_of_separation_J_per_m2": 0.87, "shortest_distance_across_A": 2.97, "interface_dipole_eV": -2.27}, "standard_errors": {}, "definitions": {"electron_barrier_eV": "The substrate's conduction edge less the Fermi level.", "hole_barrier_eV": "The Fermi level less the substrate's valence edge.", "work_of_separation_J_per_m2": "The energy to part the interface into two relaxed slabs, with the film still strained.", "shortest_distance_across_A": "The shortest distance between an atom of the substrate and one of the film.", "interface_dipole_eV": "How far joining raises the film's levels against the substrate's, from where a common vacuum level puts them."}, "search": ["the learned potential PET-MAD, with D3's dispersion, relaxed 48 placings of 3 pairs of endings, and has a work of separation of 1.08 J/m² for this one", "MoS₂ ends, before relaxing and in one cell of its face, in S, Mo at 1.6 Å", "SrGa₄ ends, before relaxing and in one cell of its face, in Sr, Ga at 1.0 Å, Ga at 1.6 Å, Ga at 2.5 Å"], "other_endings": ["in the same DFT with SrGa₄ ending in Ga, Ga at 0.5 Å, Ga at 1.5 Å, Ga at 2.0 Å, which ranks 0.41 J/m² behind: electron barrier 0.38 eV, hole barrier 1.03 eV, dipole −0.34 eV and work of separation 0.47 J/m², with a bare work function of 4.36 eV for SrGa₄ and Ga–S nearest across (its joined cell's furthest atom, of Ga, moved 0.16 Å)", "in the same DFT with SrGa₄ ending in Ga, Ga at 0.5 Å, Sr at 1.6 Å, Ga at 2.6 Å, which ranks 0.57 J/m² behind: electron barrier 0.38 eV, hole barrier 1.03 eV, dipole −0.34 eV and work of separation 0.42 J/m², with a bare work function of 4.37 eV for SrGa₄ and Ga–S nearest across (its joined cell's furthest atom, of Ga, moved 0.57 Å)"], "bonding": "shortest distance across 2.97 Å (Sr–S, the film's atom first); contacts within 1.17 times their covalent radii and 0.7 Å of both atoms' shortest: Sr–S 10.0 per nm² at 2.97–3.22 Å", "structure": {"cell_A": [[-1.589, 8.256, 0.0], [-7.944, -2.752, 0.0], [0.0, 0.0, 50.4]], "symbols": "S Mo S S Mo S S Mo S S Mo S S Mo S S Mo S S Mo S S Mo S S Mo S S Mo S S Mo S S Mo S S Mo S S Mo S S Mo S S Mo S S Mo S S Mo S S Mo S S Mo S S Mo S S Mo S S Mo S S Mo S S Mo S S Mo S S Mo S S Mo S S Mo S S Mo S S Mo S S Mo S Ga Ga Ga Ga Sr Ga Ga Ga Ga Sr Ga Ga Ga Ga Sr Ga Ga Ga Ga Sr Ga Ga Ga Ga Sr Ga Ga Ga Ga Sr Ga Ga Ga Ga Sr Ga Ga Ga Ga Sr Ga Ga Ga Ga Sr", "substrate_atoms": 96, "positions_from_the_learned_potential_A": [[-4.77, 0.93, 7.37], [-4.77, 2.76, 8.92], [-4.77, 0.93, 10.48], [-6.36, -0.0, 13.51], [-6.36, 1.83, 15.07], [-6.36, 0.0, 16.62], [-6.36, 1.83, 19.71], [-4.77, 0.92, 21.27], [-6.36, 1.83, 22.82], [-4.75, 0.9, 25.84], [-4.75, 2.74, 27.39], [-4.78, 0.92, 28.94], [-6.36, 3.68, 7.37], [-6.36, 5.51, 8.92], [-6.36, 3.68, 10.48], [-7.94, 2.75, 13.51], [-7.94, 4.59, 15.07], [-7.94, 2.75, 16.62], [-7.94, 4.59, 19.71], [-6.36, 3.67, 21.27], [-7.94, 4.59, 22.82], [-6.34, 3.65, 25.83], [-6.34, 5.49, 27.4], [-6.33, 3.64, 28.93], [-1.59, 0.93, 7.37], [-1.59, 2.76, 8.92], [-1.59, 0.93, 10.48], [-3.18, -0.0, 13.51], [-3.18, 1.83, 15.07], [-3.18, 0.0, 16.62], [-3.18, 1.83, 19.71], [-1.59, 0.92, 21.27], [-3.18, 1.83, 22.82], [-1.57, 0.89, 25.84], [-1.58, 2.73, 27.4], [-1.57, 0.91, 28.98], [-3.18, 3.68, 7.37], [-3.18, 5.51, 8.92], [-3.18, 3.68, 10.48], [-4.77, 2.75, 13.51], [-4.77, 4.59, 15.07], [-4.77, 2.75, 16.62], [-4.77, 4.59, 19.71], [-3.18, 3.67, 21.27], [-4.77, 4.59, 22.82], [-3.16, 3.66, 25.84], [-3.16, 5.49, 27.42], [-3.17, 3.65, 28.96], [-4.77, 6.43, 7.37], [-3.18, 0.01, 8.92], [-4.77, 6.43, 10.48], [-6.36, 5.5, 13.51], [-4.77, -0.92, 15.07], [-6.36, 5.5, 16.62], [-4.77, -0.92, 19.71], [-4.77, 6.42, 21.27], [-4.77, -0.92, 22.82], [-4.75, 6.41, 25.84], [-3.16, -0.02, 27.41], [-4.76, 6.4, 28.97], [-6.36, -1.83, 7.37], [-6.36, 0.01, 8.92], [-6.36, -1.82, 10.48], [-0.0, 0.0, 13.51], [-7.94, -0.92, 15.07], [-7.94, -2.75, 16.62], [-7.94, -0.92, 19.71], [-6.36, -1.83, 21.27], [-7.94, -0.92, 22.82], [-6.35, -1.85, 25.84], [-6.34, -0.02, 27.4], [-6.34, -1.84, 28.96], [-7.95, 0.93, 7.37], [-7.95, 2.76, 8.92], [-7.95, 0.93, 10.48], [-1.59, 2.75, 13.51], [-1.59, 4.59, 15.07], [-1.59, 2.75, 16.62], [-1.59, 4.59, 19.71], [-7.94, 0.92, 21.27], [-1.59, 4.59, 22.82], [-7.93, 0.9, 25.83], [-7.94, 2.74, 27.39], [-7.91, 0.9, 28.93], [-1.59, 6.43, 7.37], [-0.0, 0.01, 8.92], [-1.59, 6.43, 10.48], [-3.18, 5.5, 13.51], [-3.18, 7.34, 15.07], [-3.18, 5.5, 16.62], [-3.18, 7.34, 19.71], [-1.59, 6.42, 21.27], [-3.18, 7.34, 22.82], [-1.58, 6.41, 25.85], [-9.53, 5.48, 27.42], [-1.56, 6.4, 28.98], [-5.13, 1.04, 43.03], [-7.17, -0.23, 42.58], [-1.19, 3.66, 41.72], [-5.46, -1.22, 40.88], [-6.46, 1.8, 39.89], [-3.69, 0.21, 38.99], [-5.82, -1.02, 38.25], [-7.78, 0.13, 37.37], [-7.78, 2.57, 36.68], [-5.01, 0.98, 35.72], [-8.08, 0.3, 34.73], [-8.11, 2.77, 34.01], [-6.38, -0.65, 33.09], [-6.31, 1.73, 32.45], [-7.3, 4.75, 31.51], [-3.02, 4.71, 43.03], [-5.05, 3.44, 42.58], [-7.02, 4.58, 41.72], [-3.35, 2.45, 40.88], [-4.34, 5.47, 39.89], [-1.58, 3.87, 38.99], [-3.7, 2.65, 38.25], [-5.66, 3.8, 37.37], [-5.66, 6.24, 36.68], [-2.89, 4.64, 35.73], [-5.96, 3.97, 34.73], [-6.0, 6.45, 34.01], [-4.28, 2.97, 33.09], [-4.2, 5.38, 32.53], [-3.42, 0.06, 31.42], [-8.84, 5.63, 43.03], [-2.94, 7.11, 42.58], [-3.31, -0.01, 41.72], [-1.23, 6.12, 40.88], [-0.63, 0.89, 39.89], [-7.4, 4.79, 38.99], [-1.58, 6.32, 38.25], [-3.54, 7.47, 37.37], [-1.95, 1.66, 36.69], [-8.71, 5.56, 35.73], [-2.26, -0.61, 34.76], [-2.3, 1.85, 34.02], [-2.17, 6.67, 33.13], [-0.48, 0.83, 32.54], [-1.46, 3.8, 31.51]], "relaxed_positions_A": [[-4.77, 0.93, 7.37], [-4.77, 2.76, 8.92], [-4.77, 0.93, 10.48], [-6.36, 0.0, 13.51], [-6.36, 1.83, 15.07], [-6.36, 0.0, 16.62], [-6.36, 1.83, 19.71], [-4.77, 0.92, 21.27], [-6.36, 1.83, 22.82], [-4.75, 0.9, 25.88], [-4.75, 2.74, 27.43], [-4.77, 0.91, 28.97], [-6.36, 3.68, 7.37], [-6.36, 5.51, 8.92], [-6.36, 3.68, 10.48], [-7.94, 2.75, 13.51], [-7.94, 4.59, 15.07], [-7.94, 2.75, 16.62], [-7.94, 4.59, 19.71], [-6.36, 3.67, 21.27], [-7.94, 4.59, 22.82], [-6.34, 3.66, 25.87], [-6.32, 5.49, 27.43], [-6.33, 3.64, 28.98], [-1.59, 0.93, 7.37], [-1.59, 2.76, 8.92], [-1.59, 0.93, 10.48], [-3.18, 0.0, 13.51], [-3.18, 1.83, 15.07], [-3.18, 0.0, 16.62], [-3.18, 1.83, 19.71], [-1.59, 0.92, 21.27], [-3.18, 1.83, 22.82], [-1.57, 0.9, 25.87], [-1.57, 2.72, 27.43], [-1.58, 0.91, 29.03], [-3.18, 3.68, 7.37], [-3.18, 5.51, 8.92], [-3.18, 3.68, 10.48], [-4.77, 2.75, 13.51], [-4.77, 4.59, 15.07], [-4.77, 2.75, 16.62], [-4.77, 4.59, 19.71], [-3.18, 3.67, 21.27], [-4.77, 4.59, 22.82], [-3.16, 3.67, 25.89], [-3.17, 5.51, 27.45], [-3.17, 3.65, 29.0], [-4.77, 6.43, 7.37], [-3.18, 0.01, 8.92], [-4.77, 6.43, 10.48], [-6.36, 5.5, 13.51], [-4.77, -0.92, 15.07], [-6.36, 5.5, 16.62], [-4.77, -0.92, 19.71], [-4.77, 6.42, 21.27], [-4.77, -0.92, 22.82], [-4.75, 6.41, 25.88], [-3.15, -0.02, 27.43], [-4.76, 6.4, 29.03], [-6.36, -1.83, 7.37], [-6.36, 0.01, 8.92], [-6.36, -1.82, 10.48], [0.0, 0.0, 13.51], [-7.94, -0.92, 15.07], [-7.94, -2.75, 16.62], [-7.94, -0.92, 19.71], [-6.36, -1.83, 21.27], [-7.94, -0.92, 22.82], [-6.35, -1.86, 25.89], [-6.35, -0.02, 27.43], [-6.34, -1.85, 29.0], [-7.95, 0.93, 7.37], [-7.95, 2.76, 8.92], [-7.95, 0.93, 10.48], [-1.59, 2.75, 13.51], [-1.59, 4.59, 15.07], [-1.59, 2.75, 16.62], [-1.59, 4.59, 19.71], [-7.94, 0.92, 21.27], [-1.59, 4.59, 22.82], [-7.93, 0.9, 25.88], [-7.93, 2.73, 27.43], [-7.91, 0.9, 28.99], [-1.59, 6.43, 7.37], [-0.0, 0.01, 8.92], [-1.59, 6.43, 10.48], [-3.18, 5.5, 13.51], [-3.18, 7.34, 15.07], [-3.18, 5.5, 16.62], [-3.18, 7.34, 19.71], [-1.59, 6.42, 21.27], [-3.18, 7.34, 22.82], [-1.58, 6.41, 25.9], [-9.54, 5.49, 27.45], [-1.56, 6.4, 29.03], [-5.11, 1.03, 43.01], [-7.15, -0.24, 42.56], [-1.17, 3.65, 41.69], [-5.44, -1.23, 40.86], [-6.44, 1.79, 39.87], [-3.67, 0.19, 38.97], [-5.8, -1.03, 38.23], [-7.76, 0.12, 37.35], [-7.77, 2.57, 36.66], [-5.02, 0.98, 35.7], [-8.11, 0.31, 34.74], [-8.12, 2.77, 33.99], [-6.41, -0.62, 33.09], [-6.32, 1.73, 32.28], [-7.3, 4.75, 31.56], [-3.0, 4.7, 43.01], [-5.03, 3.43, 42.56], [-7.0, 4.57, 41.69], [-3.33, 2.44, 40.86], [-4.32, 5.46, 39.87], [-1.56, 3.86, 38.97], [-3.68, 2.64, 38.23], [-5.64, 3.79, 37.35], [-5.65, 6.24, 36.67], [-2.9, 4.64, 35.71], [-5.99, 3.99, 34.73], [-6.01, 6.45, 34.0], [-4.32, 2.98, 33.09], [-4.22, 5.37, 32.42], [-3.45, 0.08, 31.52], [-8.82, 5.61, 43.01], [-2.92, 7.09, 42.56], [-3.29, -0.02, 41.69], [-1.21, 6.11, 40.86], [-0.61, 0.88, 39.87], [-7.38, 4.78, 38.97], [-1.56, 6.31, 38.23], [-3.52, 7.46, 37.35], [-1.94, 1.65, 36.67], [-8.72, 5.56, 35.71], [-2.29, -0.6, 34.76], [-2.31, 1.85, 34.01], [-2.2, 6.68, 33.11], [-0.48, 0.83, 32.44], [-1.46, 3.81, 31.56]], "largest_force_eV_per_A": 0.029}, "run_times": ["structure search with the learned potential PET-MAD and D3 (141 atoms): 206 s on 16 vCPUs (AMD EPYC).", "r²SCAN+rVV10 potentials and edges of a bulk crystal in our DFT code (3 atoms): 9 s on 16 vCPUs (AMD EPYC).", "HSE06 band edges of a bulk crystal in our DFT code (3 atoms): 17 s on 16 vCPUs (AMD EPYC).", "r²SCAN+rVV10 relaxation of a slab in our DFT code, 7 runs (45 to 141 atoms): 37 to 699 s each on 16 vCPUs (AMD EPYC, Intel Xeon).", "r²SCAN+rVV10 single point of a slab in our DFT code, 7 runs (45 to 141 atoms): 34 to 561 s each on 16 vCPUs (Intel Xeon)."]}